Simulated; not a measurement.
{"reaction": "Rh(CH2CHCH2)3 + BH3 → RhH(CH2CHCH2)2 + BH2CH2CHCH2", "what": "Exchange of ligands in the gas: CH2CHCH2 on Rh changes places with H on the B of BH3.", "abbreviations": {"CH2CHCH2": "allyl"}, "about": "One reaction of two uncharged molecules in the gas. The first is a precursor for atomic layer or chemical vapour deposition, a fragment of one or the product of its earlier exchanges, and the other a co-reactant, etchant, by-product or radical that it may meet. Such reactions run where doses overlap, and are only analogues of those on a surface. The reaction was listed by rule, so the same pair may react faster in another way, and its molecules may never have been made. Each is taken as a monomer, though some, such as BH3 and many of Al's, dimerise. Formulas show which atoms are joined, and no multiple bonds.", "method": {"program": "PySCF 2.15.1, in Gaussian basis sets with density fitting. Elements beyond Kr have scalar-relativistic core potentials, and lighter ones no relativity.", "search": "The learned potential OrbMol-v2 searched each molecule's shapes, conformers and spins. It sought the path from random guesses with the bonds half made, and by drawing the free molecules together, and followed each saddle down on both sides. Isomers of one complex are taken to interconvert freely.", "structures": "The lowest few forms of each molecule and the lowest path's saddles were relaxed in ωB97X-D3(BJ), in def2-TZVP with def2-SVP on C and H. So were that path's intermediates, and the reactants' complex and the deepest one where the potential binds them by over 34 kJ/mol, in one whole spin. That functional also gave the harmonic vibrations (by finite differences), the dipoles, the Mayer bond orders and the Hirshfeld charges, whose free atoms are spherical, spin-restricted Hartree–Fock ones.", "energies": "Single points on those structures in def2-TZVPD, with no counterpoise correction. ωB97M-V is the main method, and each molecule has the spin that is lowest in it. Open shells are unrestricted, and so is a singlet saddle, pair's complex or molecule with a partly filled d shell, where ωB97X-D3(BJ) finds that lower. Those states were tested for stability only in that functional, from which the others start. The d⁰ molecules of Cr, Ru and Os were tested too, unless a doubt says otherwise, but are taken as open shells only where all four functionals prefer that by 8 kJ/mol or more, since exact exchange favours it. Other singlet molecules are restricted and untested. r²SCAN has no exact exchange, and usually puts barriers too low. Spin–orbit coupling is left out, but for the levels of free O, OH and halogen atoms, which are from separate first-order PBE0 runs in our DFT code.", "thermal_terms": "Ideal gases at 1 bar, of rigid rotors with unscaled harmonic vibrations, each in one conformer. The entropy of modes under about 100 cm⁻¹ is damped by Grimme's formula. All the methods share these terms.", "rates": "Transition-state theory from the free reactants over each saddle, with Eckart's tunnelling. That is in series with their meeting, as hard spheres 5 Å across, and with the products' parting, by detailed balance with such a meeting (or for a single product, with its falling apart at kT/h). They're forward rates, in the limit of high pressure, with any complex in a steady state. An error of 10 kJ/mol changes one eightfold at 300 °C. The shared entropies' error can be tenfold too, and isn't in the spread."}, "known_errors": ["Against measurements on small molecules, ωB97M-V missed three of our five marks. Its reaction enthalpies are off by 7 kJ/mol on average (8%) in 27 cases with no transition metal, which passed, and by 20 (24%) in 14 with one, which missed. Its 16 rates of abstraction are off threefold on average, which passed. Its 12 other rates are off twentyfold, and their changes between like cases by 106%, which missed. The worst are its only two of transition metals: Ti(NMe2)4 with NH3 is ten million times too slow, for no known reason, and Fe(CO)4 with H2, which changes spin, 20,000 times too fast. Its 20 activation energies are off by 7 kJ/mol (42%), which missed. In that order CCSD(T), which lacks that Ti case, is off by 6%, 16%, elevenfold, eightfold and 21%. Four more cases have no calculated rate. Nearly all the rates are of silanes and germanes, and none is of Mo, W, Ru, Rh or Ir, nor of an exchange between centres, a silylation, an addition to an oxo or a transfer of O.", "In 47 random cases with a rate, most of them small, a separate search from other random starts gave one over ten times higher in 1 (2%), by 300,000 times, and over ten times lower in 2.", "DFT refines only the potential's lowest saddle for a stage, unless that fails. "], "molecules": {"Rh(CH2CHCH2)3": {"spin": "singlet", "reacting_bonds": ["Rh–C 2.13 Å, order 0.49; summed over that group's 3 donor atoms, 1.77"], "charges_e": ["Rh +0.39"], "dipole_D": 0.42, "symmetry_number": 1}, "BH3": {"spin": "singlet", "reacting_bonds": ["B–H 1.20 Å, order 0.98"], "charges_e": ["B +0.18"], "dipole_D": 0.0, "symmetry_number": 6}, "RhH(CH2CHCH2)2": {"spin": "singlet", "reacting_bonds": ["Rh–H 1.52 Å, order 0.86"], "charges_e": ["Rh +0.29"], "dipole_D": 0.35, "symmetry_number": 1}, "BH2CH2CHCH2": {"spin": "singlet", "reacting_bonds": ["B–C 1.57 Å, order 1.07"], "charges_e": ["B +0.10"], "dipole_D": 1.34, "symmetry_number": 1}}, "reaction_enthalpy_at_298_K_kJ_mol": {"ωB97M-V": 3.9, "PW6B95-D3(BJ)": 0.4, "PBE0-D3(BJ)": -4.1, "r²SCAN-D4": 0.7, "range": "8.0 kJ/mol, of values near zero", "signs": "differ"}, "of_which_zero_point_kJ_mol": 2.4, "reaction_entropy_at_298_K_J_mol_K": 48.9, "ωB97M-V_reaction_free_energy_at_1_bar_kJ_mol": {"100 °C": -14.2, "200 °C": -18.9, "300 °C": -23.4, "400 °C": -27.9}, "paths": [{"whole_spin": "singlet", "tries": 264, "path": "The lowest found. A lower one may exist.", "stages": [{"saddle_between": "the reactants' complex and an intermediate with both the old and the new bonds, by descents on the potential, whose saddle is like this one", "imaginary_mode_cm-1": "141i", "enthalpy_over_the_free_reactants_at_298_K_kJ_mol": {"ωB97M-V": 8.7, "PW6B95-D3(BJ)": -1.0, "PBE0-D3(BJ)": -1.9, "r²SCAN-D4": -1.6, "range": "10.6 kJ/mol, of values near zero", "signs": "too near zero to tell"}, "of_which_zero_point_kJ_mol": 15.9, "entropy_at_298_K_J_mol_K": -164.7, "parting": ["Rh–C 2.15 Å, order 0.48; summed over that group's 3 donor atoms, 1.38", "B–H 1.21 Å, order 0.93"], "forming": ["Rh–H 2.67 Å, order 0.03", "B–C 2.01 Å, order 0.49"], "other_bonds_between_the_two": ["Rh–B 2.77 Å, order 0.14"], "charge_on_the_first_reactants_atoms_e": 0.39, "structure_Å": "Rh 0.00 0.00 0.00; C 0.29 0.72 2.32; H 0.71 -0.12 2.88; H 0.35 1.66 2.88; C -1.05 0.47 1.82; H -1.69 1.34 1.66; C -1.51 -0.79 1.45; H -2.52 -0.89 1.05; H -1.09 -1.69 1.91; C -0.33 -1.57 -1.37; H -1.09 -2.24 -0.95; H -0.49 -1.31 -2.42; C 1.02 -1.67 -0.90; H 1.86 -1.36 -1.54; C 1.23 -1.84 0.47; H 2.22 -1.67 0.89; H 0.54 -2.45 1.06; C -1.43 1.25 -1.08; H -2.26 1.68 -0.51; H -1.71 0.67 -1.96; C -0.16 1.87 -1.01; H 0.01 2.70 -0.32; C 0.94 1.18 -1.56; H 0.81 0.63 -2.50; H 1.95 1.56 -1.36; B 1.98 1.33 1.41; H 2.54 1.31 2.48; H 1.73 2.44 1.00; H 2.52 0.60 0.62"}, {"saddle_between": "an intermediate with both the old and the new bonds and the products' complex, by descents on the potential, whose saddle is like this one", "imaginary_mode_cm-1": "94i", "enthalpy_over_the_free_reactants_at_298_K_kJ_mol": {"ωB97M-V": -30.0, "PW6B95-D3(BJ)": -20.5, "PBE0-D3(BJ)": -34.2, "r²SCAN-D4": -32.1, "range": "13.7 kJ/mol, 47% of their mean size", "signs": "agree"}, "of_which_zero_point_kJ_mol": 7.8, "entropy_at_298_K_J_mol_K": -149.2, "parting": ["Rh–C 2.24 Å, order 0.51; summed over that group's 3 donor atoms, 0.99", "B–H 3.40 Å, order 0.00"], "forming": ["Rh–H 1.57 Å, order 0.78", "B–C 1.56 Å, order 1.09"], "charge_on_the_first_reactants_atoms_e": 0.03, "structure_Å": "Rh 0.00 0.00 0.00; C 0.03 0.02 2.32; H 0.68 -0.81 2.60; H 0.21 0.95 2.87; C -1.24 -0.19 1.77; H -1.97 0.62 1.83; C -1.51 -1.27 0.87; H -2.51 -1.31 0.42; H -1.05 -2.24 1.05; C 0.31 -2.88 -1.46; H -0.77 -2.72 -1.26; H 0.54 -3.79 -0.88; C 1.14 -1.70 -0.98; H 1.70 -1.17 -1.76; C 1.58 -1.56 0.32; H 2.47 -0.98 0.56; H 1.26 -2.28 1.08; C -0.96 1.88 -0.44; H -1.74 2.25 0.24; H -1.24 1.89 -1.49; C 0.40 2.09 -0.07; H 0.64 2.50 0.91; C 1.42 1.48 -0.82; H 1.31 1.37 -1.91; H 2.44 1.50 -0.44; B 0.32 -3.18 -2.99; H 0.78 -2.40 -3.78; H -0.18 -4.19 -3.40; H -0.48 -0.24 -1.47"}], "lowest_complexes_found": [{"what": "an intermediate with both the old and the new bonds", "enthalpy_over_the_free_reactants_at_298_K_kJ_mol": {"ωB97M-V": -105.2, "PW6B95-D3(BJ)": -108.2, "PBE0-D3(BJ)": -119.9, "r²SCAN-D4": -116.8, "range": "14.7 kJ/mol, 13% of their mean size", "signs": "agree"}, "entropy_at_298_K_J_mol_K": -158.3, "parting": ["Rh–C 2.30 Å, order 0.47; summed over that group's 3 donor atoms, 0.91", "B–H 1.33 Å, order 0.51"], "forming": ["Rh–H 1.69 Å, order 0.41", "B–C 1.62 Å, order 0.98"], "other_bonds_between_the_two": ["Rh–B 2.70 Å, order 0.14"], "charge_on_the_first_reactants_atoms_e": 0.33}, {"what": "the products' complex", "enthalpy_over_the_free_reactants_at_298_K_kJ_mol": {"ωB97M-V": -106.6, "PW6B95-D3(BJ)": -109.6, "PBE0-D3(BJ)": -120.0, "r²SCAN-D4": -110.5, "range": "13.4 kJ/mol, 12% of their mean size", "signs": "agree"}, "entropy_at_298_K_J_mol_K": -139.5, "parting": ["Rh–C 3.43 Å, order 0.00", "B–H 1.36 Å, order 0.60"], "forming": ["Rh–H 1.75 Å, order 0.34", "B–C 1.61 Å, order 1.03"], "other_bonds_between_the_two": ["Rh–B 2.22 Å, order 0.37", "Rh–H 1.77 Å, order 0.32"], "charge_on_the_first_reactants_atoms_e": 0.24}]}], "rates": {"°C": [100, 200, 300, 400], "log10_rate_constant_cm3_per_molecule_and_s": {"ωB97M-V": [-16.2, -15.8, -15.5, -15.2], "PW6B95-D3(BJ)": [-14.9, -14.7, -14.6, -14.5], "PBE0-D3(BJ)": [-14.7, -14.6, -14.5, -14.4], "r²SCAN-D4": [-14.8, -14.6, -14.5, -14.4], "range": [1.5, 1.2, 1.0, 0.8]}, "ωB97M-V_log10_chance_per_collision": [-7.0, -6.6, -6.3, -6.1], "ωB97M-V_limited_at_300_°C_by": "a saddle", "ωB97M-V_tunnelling_factor_at_the_highest_saddle": [1.0, 1.0, 1.0, 1.0]}, "doubts": ["Some of these results are doubtful; see the notes after them."], "notes_on_the_results": {"doubts": ["DFT didn't confirm the potential's lowest saddle for a stage of the singlet path, so the one given is from its next, which was up to 39 kJ/mol higher.", "Its highest saddle lies below the free reactants in electronic energy, where transition-state theory overstates the rate. No barrier was sought on the way into the complex before it."]}, "run_times": ["search over shapes, conformers and spins, with the learned potential OrbMol-v2 (25 atoms): 241 s on 16 vCPUs (AMD EPYC).", "ωB97X-D3(BJ) relaxations and vibrations, and single points in four functionals, in PySCF, 2 runs (18 to 25 atoms): 746 to 2,402 s each on 8 vCPUs (AMD EPYC).", "search over shapes, conformers and spins, with the learned potential OrbMol-v2, 3 runs (4 to 18 atoms): 12 to 71 s each on 4 vCPUs (AMD EPYC, Intel Xeon).", "ωB97X-D3(BJ) relaxations and vibrations, and single points in four functionals, in PySCF, 2 runs (4 to 11 atoms): 14 to 222 s each on 4 vCPUs (AMD EPYC, Intel Xeon).", "search for a reaction's path, with the learned potential OrbMol-v2, 2 runs (29 atoms): 967 to 1,897 s each on 16 vCPUs (AMD EPYC, Intel Xeon).", "ωB97X-D3(BJ) saddle search and vibrations, and single points in four functionals, in PySCF, 2 runs (29 atoms): 3,657 to 6,789 s each on 8 vCPUs (AMD EPYC).", "ωB97X-D3(BJ) relaxation of a complex, its vibrations, and single points in four functionals, in PySCF, 2 runs (29 atoms): 3,496 to 3,547 s each on 8 vCPUs (AMD EPYC)."]}